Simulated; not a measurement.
{"material": "I4/mmm Ca₄P₂O(001) on F-43m CdSe(110)", "family": "junctions of semiconductors and insulators", "design": {"substrate": "CdSe F-43m", "film": "Ca4P2O", "fit": 1}, "method": "One abrupt interface between two stoichiometric slabs in vacuum, at 0 K, with the film strained to the substrate. Indices are on the axes of each space group's standard setting. Each crystal was relaxed beforehand in r²SCAN+rVV10 in VASP. The learned potential PET-MAD ranked its faces and endings, and with D3 chose the arrangement, and but for magnetic metals and some other magnets set the film's thinning and inner displacements and each slab's far face, which DFT holds as they are. r²SCAN+rVV10 in our DFT code (PAW, 480 eV, dipole correction) relaxed up to 6 Å on each side of the interface, and the same atoms of each slab alone, for up to three pairs of endings. The values are those of the pair with the highest work of separation less the cost of its two cuts, which is the potential's less what the bare slabs gain in DFT. Band edges are those of the unstrained bulk crystals in HSE06, plus any spin–orbit shift from r²SCAN in VASP, lined up by the atoms' potentials in each slab's middle, and followed to the interface along any field there.", "check_against_measurements": {"summary": "The valence offsets were compared with published measurements on 103 pairs, whatever face was measured, and the conduction offsets on 40, many of them derived from measured gaps. They were 0.91 and 0.93 eV off (root mean square). Half of the valence offsets were within 0.38 eV, but 19 missed by over 1 eV, and the worst by 3.9 eV. Sorted afterwards, those with a face that is said to be made neutral by a partly filled plane, or with a warning of a field, did no better than predicting no change, and those with a gap of over 6 eV were about 1.2 eV off. The work and the dipole are unchecked. About a fifth of the library was added after this comparison: most of its magnets, ordered alloys and semimetals, every crystal of over 24 atoms, and those with Pr, Nd or a noble gas.", "properties": {"valence offset": {"bar": "missed, with a mean error in a change of 0.92 eV, against a bar of 0.35 and 1.76 for predicting no change", "least_change_taken_as_resolved": "0.95 eV"}, "conduction offset": {"bar": "missed, with a mean error in a change of 0.70 eV, against a bar of 0.35 and 1.42 for predicting no change", "least_change_taken_as_resolved": "0.95 eV"}}}, "known_limit": "Our DFT code often warns that a k-mesh, which is shifted off Γ, lacks the crystal's symmetry. For 107 bulk crystals with that warning, the HSE06 gaps were within 0.1 eV of VASP's. Its effect on the slabs is untested.", "warnings": ["Nothing tests how far the two crystals would react in time, or whether this interface could be grown. Other faces, endings or oxygen contents can give very different values."], "caution": "Some of these results are doubtful; see the notes after them.", "substrate": {"formula": "CdSe", "space_group": "F-43m", "lattice_lengths_A": [6.111, 6.111, 6.111], "face": "(110)", "cells_in_the_ending": 1, "outer_planes_before_relaxing": "CdSe, CdSe at 2.2 Å", "on_the_relaxed_bare_face": "each element's outermost atom lies at a depth of 0.0 Å for Se and 0.7 Å for Cd", "hse06_gap_eV": 1.39, "r2scan_rvv10_gap_without_spin_orbit_coupling_eV": 1.01, "spin_orbit_coupling_included": true, "bare_ionisation_energy_eV": 6.18, "bare_electron_affinity_eV": 4.79}, "film": {"formula": "Ca4P2O", "space_group": "I4/mmm", "lattice_lengths_A": [4.483, 4.483, 15.008], "face": "(001)", "cells_in_the_ending": 1, "outer_planes_before_relaxing": "Ca, P at 0.6 Å, Ca₂O at 2.6 Å", "on_the_relaxed_bare_face": "each element's outermost atom lies at a depth of 0.0 Å for Ca, 0.4 Å for P and 2.5 Å for O", "note": "The lattice lengths are the unstrained crystal's, and the bare levels the strained film's.", "hse06_gap_eV": 2.04, "r2scan_rvv10_gap_without_spin_orbit_coupling_eV": 1.58, "spin_orbit_coupling_included": false, "bare_ionisation_energy_eV": 3.91, "bare_electron_affinity_eV": 1.88}, "fit": "4 cells of Ca₄P₂O(001) on 3 of CdSe(110), with [1-10] along [001], in 79.2 Å² and 150 atoms; the film is strained by +2.2% and −3.6% in the plane and +0.5% along its normal", "values": {"valence_offset_eV": 0.67, "conduction_offset_eV": 1.31, "work_of_separation_J_per_m2": 0.61, "shortest_distance_across_A": 2.64, "interface_dipole_eV": -1.6, "alignment": "staggered (type II), with the lower conduction edge in CdSe and the higher valence edge in Ca₄P₂O"}, "standard_errors": {}, "definitions": {"valence_offset_eV": "The film's valence edge less the substrate's.", "conduction_offset_eV": "The film's conduction edge less the substrate's.", "work_of_separation_J_per_m2": "The energy to part the interface into two relaxed slabs, with the film still strained.", "shortest_distance_across_A": "The shortest distance between an atom of the substrate and one of the film.", "interface_dipole_eV": "How far joining raises the film's levels against the substrate's, from where a common vacuum level puts them."}, "search": ["the learned potential PET-MAD, with D3's dispersion, relaxed 32 placings, and has a work of separation of 0.71 J/m² for this one", "CdSe ends, before relaxing and in one cell of its face, in CdSe, CdSe at 2.2 Å", "Ca₄P₂O ends, before relaxing and in one cell of its face, in Ca, P at 0.6 Å, Ca₂O at 2.6 Å"], "other_endings": [], "bonding": "shortest distance across 2.64 Å (P–Cd, the film's atom first); contacts within 1.17 times their covalent radii and 0.7 Å of both atoms' shortest: P–Cd 2.5 per nm² at 2.64 Å, Ca–Se 6.3 per nm² at 2.85–3.46 Å, Ca–Cd 3.8 per nm² at 3.32–3.44 Å", "structure": {"cell_A": [[0.0, 6.111, 0.0], [-12.963, 0.0, 0.0], [0.0, 0.0, 57.6]], "symbols": "Cd Se Cd Se Cd Se Cd Se Cd Se Cd Se Cd Se Cd Se Cd Se Cd Se Cd Se Cd Se Cd Se Cd Se Cd Se Cd Se Cd Se Cd Se Cd Se Cd Se Cd Se Cd Se Cd Se Cd Se Cd Se Cd Se Cd Se Cd Se Cd Se Cd Se Cd Se Cd Se Cd Se Ca P Ca Ca O P Ca Ca P Ca Ca O P Ca Ca P Ca Ca O P Ca Ca P Ca Ca O P Ca Ca P Ca Ca O P Ca Ca P Ca Ca O P Ca Ca P Ca Ca O P Ca Ca P Ca Ca O P Ca Ca P Ca Ca O P Ca Ca P Ca Ca O P Ca Ca P Ca Ca O P Ca Ca P Ca Ca O P Ca", "substrate_atoms": 66, "positions_from_the_learned_potential_A": [[-8.64, 0.48, 7.36], [-6.48, 1.69, 6.63], [-6.48, 3.07, 8.86], [-8.64, 4.6, 9.03], [-8.64, 0.04, 11.18], [-6.48, 1.57, 11.09], [-6.48, 3.06, 13.29], [-8.64, 4.58, 13.29], [-8.64, 0.0, 15.45], [-6.48, 1.53, 15.45], [-6.48, 3.06, 17.61], [-8.64, 4.58, 17.61], [-8.64, 0.0, 19.77], [-6.48, 1.53, 19.77], [-6.48, 3.06, 21.93], [-8.64, 4.58, 21.93], [-8.53, 6.06, 24.14], [-6.47, 1.61, 24.16], [-6.46, 3.04, 26.45], [-8.59, 4.66, 26.45], [-8.94, 0.08, 28.66], [-6.46, 1.14, 28.24], [-4.32, 0.48, 7.36], [-2.15, 1.69, 6.63], [-2.16, 3.07, 8.86], [-4.32, 4.6, 9.03], [-4.32, 0.04, 11.18], [-2.16, 1.57, 11.09], [-2.16, 3.06, 13.29], [-4.32, 4.58, 13.29], [-4.32, 0.0, 15.45], [-2.16, 1.53, 15.45], [-2.16, 3.06, 17.61], [-4.32, 4.58, 17.61], [-4.32, 0.0, 19.77], [-2.16, 1.53, 19.77], [-2.16, 3.06, 21.93], [-4.32, 4.58, 21.93], [-4.42, 6.06, 24.14], [-2.22, 1.49, 24.05], [-2.29, 3.16, 26.06], [-4.34, 4.67, 26.45], [-3.97, 0.08, 28.66], [-1.97, 1.79, 28.3], [-12.96, 0.48, 7.36], [-10.8, 1.69, 6.63], [-10.8, 3.07, 8.86], [-12.96, 4.6, 9.03], [-12.96, 0.04, 11.18], [-10.8, 1.57, 11.09], [-10.8, 3.06, 13.29], [0.0, 4.58, 13.29], [0.0, 0.0, 15.45], [-10.8, 1.53, 15.45], [-10.8, 3.06, 17.61], [0.0, 4.58, 17.61], [0.0, 0.0, 19.77], [-10.8, 1.53, 19.77], [-10.8, 3.06, 21.93], [0.0, 4.58, 21.93], [-12.95, 0.12, 23.91], [-10.72, 1.49, 24.06], [-10.64, 3.15, 26.07], [-12.94, 4.52, 25.97], [-12.93, 0.58, 27.23], [-10.94, 1.79, 28.34], [-9.68, 3.19, 50.97], [-9.68, 0.13, 50.52], [-11.3, 4.72, 48.44], [-8.06, 4.72, 48.44], [-9.68, 3.19, 48.49], [-9.68, 0.13, 46.38], [-9.68, 3.19, 45.82], [-9.68, 0.13, 43.5], [-9.68, 3.19, 42.94], [-8.06, 4.72, 40.89], [-11.3, 4.72, 40.89], [-9.68, 0.14, 40.89], [-9.68, 3.19, 38.83], [-9.68, 0.13, 38.27], [-9.68, 3.19, 35.96], [-9.68, 0.13, 35.4], [-11.31, 4.72, 33.25], [-8.04, 4.69, 33.37], [-9.68, 3.18, 33.32], [-9.55, 0.04, 31.24], [-9.58, 3.13, 30.69], [-3.2, 3.19, 50.97], [-3.2, 0.13, 50.52], [-4.82, 4.72, 48.44], [-1.58, 4.72, 48.44], [-3.2, 3.19, 48.49], [-3.2, 0.13, 46.38], [-3.2, 3.19, 45.82], [-3.2, 0.13, 43.5], [-3.2, 3.19, 42.94], [-1.58, 4.72, 40.89], [-4.82, 4.72, 40.89], [-3.2, 0.14, 40.89], [-3.2, 3.19, 38.83], [-3.2, 0.13, 38.27], [-3.2, 3.19, 35.96], [-3.2, 0.13, 35.4], [-4.84, 4.68, 33.36], [-1.57, 4.72, 33.27], [-3.19, 3.18, 33.34], [-3.33, 0.05, 31.24], [-3.19, 3.14, 30.69], [-12.92, 0.14, 50.97], [-12.92, 3.19, 50.52], [-1.58, 1.66, 48.44], [-11.3, 1.66, 48.44], [-12.92, 0.13, 48.49], [-12.92, 3.19, 46.38], [-12.92, 0.13, 45.82], [-12.92, 3.19, 43.5], [-12.92, 0.13, 42.94], [-11.3, 1.66, 40.89], [-1.58, 1.66, 40.89], [-12.92, 3.19, 40.89], [-12.92, 0.13, 38.83], [-12.92, 3.19, 38.27], [-12.92, 0.13, 35.96], [-12.92, 3.19, 35.4], [-1.56, 1.69, 33.36], [-11.32, 1.69, 33.34], [-12.92, 0.16, 33.25], [-12.95, 3.23, 31.36], [-12.93, 0.37, 30.65], [-6.44, 0.14, 50.97], [-6.44, 3.19, 50.52], [-8.06, 1.66, 48.44], [-4.82, 1.66, 48.44], [-6.44, 0.13, 48.49], [-6.44, 3.19, 46.38], [-6.44, 0.13, 45.82], [-6.44, 3.19, 43.5], [-6.44, 0.13, 42.94], [-4.82, 1.66, 40.89], [-8.06, 1.66, 40.89], [-6.44, 3.19, 40.89], [-6.44, 0.13, 38.83], [-6.44, 3.19, 38.27], [-6.44, 0.13, 35.96], [-6.44, 3.19, 35.4], [-8.04, 1.67, 33.37], [-4.84, 1.68, 33.35], [-6.44, 0.14, 33.44], [-6.45, 3.22, 31.4], [-6.45, 0.13, 30.87]], "relaxed_positions_A": [[-8.64, 0.48, 7.36], [-6.48, 1.69, 6.63], [-6.48, 3.07, 8.86], [-8.64, 4.6, 9.03], [-8.64, 0.04, 11.18], [-6.48, 1.57, 11.09], [-6.48, 3.06, 13.29], [-8.64, 4.58, 13.29], [-8.64, 0.0, 15.45], [-6.48, 1.53, 15.45], [-6.48, 3.06, 17.61], [-8.64, 4.58, 17.61], [-8.64, 0.0, 19.77], [-6.48, 1.53, 19.77], [-6.48, 3.06, 21.93], [-8.64, 4.58, 21.93], [-8.52, 6.06, 24.17], [-6.47, 1.62, 24.15], [-6.46, 3.04, 26.49], [-8.6, 4.66, 26.43], [-8.94, 0.08, 28.68], [-6.46, 1.07, 28.19], [-4.32, 0.48, 7.36], [-2.15, 1.69, 6.63], [-2.16, 3.07, 8.86], [-4.32, 4.6, 9.03], [-4.32, 0.04, 11.18], [-2.16, 1.57, 11.09], [-2.16, 3.06, 13.29], [-4.32, 4.58, 13.29], [-4.32, 0.0, 15.45], [-2.16, 1.53, 15.45], [-2.16, 3.06, 17.61], [-4.32, 4.58, 17.61], [-4.32, 0.0, 19.77], [-2.16, 1.53, 19.77], [-2.16, 3.06, 21.93], [-4.32, 4.58, 21.93], [-4.43, 6.06, 24.17], [-2.22, 1.48, 24.03], [-2.28, 3.15, 26.06], [-4.33, 4.66, 26.43], [-3.97, 0.08, 28.68], [-1.99, 1.79, 28.29], [-12.96, 0.48, 7.36], [-10.8, 1.69, 6.63], [-10.8, 3.07, 8.86], [-12.96, 4.6, 9.03], [-12.96, 0.04, 11.18], [-10.8, 1.57, 11.09], [-10.8, 3.06, 13.29], [0.0, 4.58, 13.29], [0.0, 0.0, 15.45], [-10.8, 1.53, 15.45], [-10.8, 3.06, 17.61], [0.0, 4.58, 17.61], [0.0, 0.0, 19.77], [-10.8, 1.53, 19.77], [-10.8, 3.06, 21.93], [0.0, 4.58, 21.93], [-12.95, 0.12, 23.93], [-10.72, 1.49, 24.04], [-10.65, 3.14, 26.08], [-12.94, 4.53, 25.97], [-12.93, 0.58, 27.28], [-10.92, 1.8, 28.32], [-9.68, 3.19, 50.97], [-9.68, 0.13, 50.52], [-11.3, 4.71, 48.45], [-8.06, 4.71, 48.45], [-9.68, 3.18, 48.49], [-9.68, 0.13, 46.38], [-9.68, 3.18, 45.82], [-9.68, 0.13, 43.51], [-9.68, 3.18, 42.95], [-8.06, 4.71, 40.89], [-11.3, 4.71, 40.89], [-9.68, 0.13, 40.89], [-9.68, 3.18, 38.84], [-9.68, 0.13, 38.27], [-9.68, 3.18, 35.96], [-9.68, 0.13, 35.4], [-11.32, 4.71, 33.27], [-8.04, 4.69, 33.38], [-9.69, 3.17, 33.29], [-9.56, 0.04, 31.24], [-9.61, 3.13, 30.75], [-3.2, 3.19, 50.97], [-3.2, 0.13, 50.52], [-4.82, 4.71, 48.45], [-1.58, 4.71, 48.45], [-3.2, 3.18, 48.49], [-3.2, 0.13, 46.38], [-3.2, 3.18, 45.82], [-3.2, 0.13, 43.51], [-3.2, 3.18, 42.95], [-1.58, 4.71, 40.89], [-4.82, 4.71, 40.89], [-3.2, 0.13, 40.89], [-3.2, 3.18, 38.84], [-3.2, 0.13, 38.27], [-3.2, 3.18, 35.96], [-3.2, 0.13, 35.4], [-4.85, 4.68, 33.37], [-1.57, 4.71, 33.29], [-3.2, 3.17, 33.3], [-3.32, 0.04, 31.24], [-3.18, 3.13, 30.75], [-12.92, 0.13, 50.97], [-12.93, 3.18, 50.52], [-1.58, 1.66, 48.45], [-11.3, 1.66, 48.45], [-12.92, 0.13, 48.49], [-12.93, 3.18, 46.38], [-12.92, 0.13, 45.82], [-12.92, 3.18, 43.51], [-12.92, 0.13, 42.95], [-11.3, 1.66, 40.89], [-1.58, 1.66, 40.89], [-12.92, 3.19, 40.89], [-12.93, 0.13, 38.84], [-12.92, 3.18, 38.27], [-12.92, 0.13, 35.96], [-12.92, 3.18, 35.4], [-1.56, 1.69, 33.39], [-11.32, 1.69, 33.37], [-12.92, 0.15, 33.22], [-12.95, 3.22, 31.38], [-12.94, 0.35, 30.71], [-6.44, 0.13, 50.97], [-6.44, 3.18, 50.52], [-8.06, 1.66, 48.45], [-4.82, 1.66, 48.45], [-6.44, 0.13, 48.49], [-6.44, 3.18, 46.38], [-6.44, 0.13, 45.82], [-6.44, 3.18, 43.51], [-6.44, 0.13, 42.95], [-4.82, 1.66, 40.89], [-8.06, 1.66, 40.89], [-6.44, 3.19, 40.89], [-6.44, 0.13, 38.84], [-6.44, 3.18, 38.27], [-6.44, 0.13, 35.96], [-6.44, 3.18, 35.4], [-8.04, 1.67, 33.38], [-4.84, 1.67, 33.37], [-6.44, 0.13, 33.43], [-6.45, 3.21, 31.41], [-6.45, 0.15, 30.89]], "largest_force_eV_per_A": 0.072}, "notes_on_the_results": {"warnings": ["The joined cell has rearranged, moving an atom of Cd in CdSe by 1.3 Å, and another search could end elsewhere."]}, "run_times": ["structure search with the learned potential PET-MAD and D3 (150 atoms): 199 s on 16 vCPUs (AMD EPYC).", "r²SCAN+rVV10 potentials and edges of a bulk crystal in our DFT code, 2 runs (2 to 7 atoms): 5 to 6 s each on 16 vCPUs (AMD EPYC, Intel Xeon).", "HSE06 band edges of a bulk crystal in our DFT code, 2 runs (2 to 7 atoms): 6 to 11 s each on 16 vCPUs (AMD EPYC, Intel Xeon).", "r²SCAN+rVV10 relaxation of a slab in our DFT code, 3 runs (66 to 150 atoms): 75 to 1,459 s each on 16 vCPUs (Intel Xeon).", "r²SCAN+rVV10 single point of a slab in our DFT code, 3 runs (66 to 150 atoms): 66 to 483 s each on 16 vCPUs (Intel Xeon)."]}